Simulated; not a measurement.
{"material": "R-3m NaYS₂(0001) on Pnnm InS(010)", "family": "junctions of semiconductors and insulators", "design": {"substrate": "InS", "film": "NaYS2", "fit": 1}, "method": "One abrupt interface between two stoichiometric slabs in vacuum, at 0 K, with the film strained to the substrate. Indices are on the axes of each space group's standard setting. Each crystal was relaxed beforehand in r²SCAN+rVV10 in VASP. The learned potential PET-MAD ranked its faces and endings, and with D3 chose the arrangement, and but for magnetic metals and some other magnets set the film's thinning and inner displacements and each slab's far face, which DFT holds as they are. r²SCAN+rVV10 in our DFT code (PAW, 480 eV, dipole correction) relaxed up to 6 Å on each side of the interface, and the same atoms of each slab alone, for up to three pairs of endings. The values are those of the pair with the highest work of separation less the cost of its two cuts, which is the potential's less what the bare slabs gain in DFT. Band edges are those of the unstrained bulk crystals in HSE06, plus any spin–orbit shift from r²SCAN in VASP, lined up by the atoms' potentials in each slab's middle, and followed to the interface along any field there.", "check_against_measurements": {"summary": "The valence offsets were compared with published measurements on 103 pairs, whatever face was measured, and the conduction offsets on 40, many of them derived from measured gaps. They were 0.91 and 0.93 eV off (root mean square). Half of the valence offsets were within 0.38 eV, but 19 missed by over 1 eV, and the worst by 3.9 eV. Sorted afterwards, those with a face that is said to be made neutral by a partly filled plane, or with a warning of a field, did no better than predicting no change, and those with a gap of over 6 eV were about 1.2 eV off. The work and the dipole are unchecked. About a fifth of the library was added after this comparison: most of its magnets, ordered alloys and semimetals, every crystal of over 24 atoms, and those with Pr, Nd or a noble gas.", "properties": {"valence offset": {"bar": "missed, with a mean error in a change of 0.92 eV, against a bar of 0.35 and 1.76 for predicting no change", "least_change_taken_as_resolved": "0.95 eV"}, "conduction offset": {"bar": "missed, with a mean error in a change of 0.70 eV, against a bar of 0.35 and 1.42 for predicting no change", "least_change_taken_as_resolved": "0.95 eV"}}}, "known_limit": "Our DFT code often warns that a k-mesh, which is shifted off Γ, lacks the crystal's symmetry. For 107 bulk crystals with that warning, the HSE06 gaps were within 0.1 eV of VASP's. Its effect on the slabs is untested.", "warnings": ["Nothing tests how far the two crystals would react in time, or whether this interface could be grown. Other faces, endings or oxygen contents can give very different values."], "caution": "Some of these results are doubtful; see the notes after them.", "substrate": {"formula": "InS", "space_group": "Pnnm", "lattice_lengths_A": [4.488, 10.7, 3.954], "face": "(010)", "cells_in_the_ending": 1, "outer_planes_before_relaxing": "S, In at 0.4 Å, In at 2.9 Å", "on_the_relaxed_bare_face": "each element's outermost atom lies at a depth of 0.0 Å for S and 1.0 Å for In", "hse06_gap_eV": 1.89, "r2scan_rvv10_gap_without_spin_orbit_coupling_eV": 1.48, "spin_orbit_coupling_included": true, "bare_ionisation_energy_eV": 6.9, "bare_electron_affinity_eV": 5.01}, "film": {"formula": "NaYS2", "space_group": "R-3m", "lattice_lengths_A": [3.959, 3.959, 19.667], "face": "(0001)", "cells_in_the_ending": 2, "outer_planes_before_relaxing": "Na, S₂ at 1.8 Å", "on_the_relaxed_bare_face": "each element's outermost atom lies at a depth of 0.0 Å for Na, 1.4 Å for S and 2.9 Å for Y", "note": "The lattice lengths are the unstrained crystal's, and the bare levels the strained film's.", "hse06_gap_eV": 3.18, "r2scan_rvv10_gap_without_spin_orbit_coupling_eV": 2.63, "spin_orbit_coupling_included": true, "bare_ionisation_energy_eV": 3.68, "bare_electron_affinity_eV": 0.5}, "fit": "4 cells of NaYS₂(0001) on 3 of InS(010), with [11-20] along [001], in 53.2 Å² and 108 atoms; the film is strained by −0.1% and −1.8% in the plane and +0.8% along its normal", "values": {"valence_offset_eV": 1.5, "conduction_offset_eV": 2.79, "work_of_separation_J_per_m2": 0.3, "shortest_distance_across_A": 2.88, "interface_dipole_eV": -1.71, "alignment": "staggered (type II), with the lower conduction edge in InS and the higher valence edge in NaYS₂"}, "standard_errors": {"valence_offset_eV": 0.2, "conduction_offset_eV": 0.2, "interface_dipole_eV": 0.2}, "definitions": {"valence_offset_eV": "The film's valence edge less the substrate's.", "conduction_offset_eV": "The film's conduction edge less the substrate's.", "work_of_separation_J_per_m2": "The energy to part the interface into two relaxed slabs, with the film still strained.", "shortest_distance_across_A": "The shortest distance between an atom of the substrate and one of the film.", "interface_dipole_eV": "How far joining raises the film's levels against the substrate's, from where a common vacuum level puts them.", "standard_errors": "Rough allowances for tied endings, a field in a slab, charge in r²SCAN's bands or a semimetal's gap on the k-mesh. They aren't statistical, and leave out the method's own error."}, "search": ["the learned potential PET-MAD, with D3's dispersion, relaxed 32 placings, and has a work of separation of 0.50 J/m² for this one", "InS ends, before relaxing and in one cell of its face, in S, In at 0.4 Å, In at 2.9 Å", "NaYS₂(0001) is made neutral by a partly filled outer plane, and ends, before relaxing and in 2 cells of its face, in Na, S₂ at 1.8 Å"], "other_endings": [], "bonding": "shortest distance across 2.88 Å (Na–S, the film's atom first); contacts within 1.17 times their covalent radii and 0.7 Å of both atoms' shortest: Na–S 5.6 per nm² at 2.88–2.99 Å", "structure": {"cell_A": [[3.954, 0.0, 0.0], [0.0, 13.463, 0.0], [0.0, 0.0, 60.48]], "symbols": "S In In S S In In S S In In S S In In S S In In S S In In S S In In S S In In S S In In S S In In S S In In S S In In S S In In S S In In S S In In S Na S S Y Y S S Na Na S S Y Y S S Na Na S S Y Y S S Na Na S S Y Y S S Na Na S S Y Y S S Na Na S S Y Y S S Na", "substrate_atoms": 60, "positions_from_the_learned_potential_A": [[1.96, 1.84, 6.7], [3.94, 0.79, 7.68], [0.0, 3.92, 10.11], [1.98, 2.33, 10.44], [0.0, 0.08, 12.54], [1.98, 1.68, 12.9], [1.98, 2.8, 15.45], [0.0, 4.4, 15.81], [1.98, 2.16, 17.89], [0.0, 0.56, 18.25], [0.0, 3.93, 20.8], [1.98, 2.33, 21.16], [0.0, 0.08, 23.24], [1.98, 1.68, 23.6], [1.98, 2.8, 26.15], [0.0, 4.4, 26.51], [1.92, 2.2, 28.58], [3.9, 0.54, 28.96], [0.81, 4.12, 31.61], [2.8, 2.89, 32.55], [1.96, 6.33, 6.7], [3.94, 5.27, 7.68], [0.0, 8.41, 10.11], [1.98, 6.82, 10.44], [0.0, 4.57, 12.54], [1.98, 6.17, 12.9], [1.98, 7.29, 15.45], [0.0, 8.89, 15.81], [1.98, 6.65, 17.89], [0.0, 5.05, 18.25], [0.0, 8.42, 20.8], [1.98, 6.82, 21.16], [0.0, 4.57, 23.24], [1.98, 6.17, 23.6], [1.98, 7.29, 26.15], [0.0, 8.89, 26.51], [2.15, 6.37, 28.64], [0.21, 4.62, 28.96], [3.01, 7.64, 30.78], [1.05, 6.73, 32.15], [1.96, 10.81, 6.7], [3.94, 9.76, 7.68], [0.0, 12.9, 10.11], [1.98, 11.3, 10.44], [0.0, 9.06, 12.54], [1.98, 10.66, 12.9], [1.98, 11.78, 15.45], [0.0, 13.38, 15.81], [1.98, 11.13, 17.89], [0.0, 9.54, 18.25], [0.0, 12.9, 20.8], [1.98, 11.3, 21.16], [0.0, 9.06, 23.24], [1.98, 10.66, 23.6], [1.98, 11.78, 26.15], [0.0, 13.38, 26.51], [1.88, 11.2, 28.68], [3.86, 9.64, 28.96], [3.27, 0.21, 31.65], [1.31, 12.83, 32.81], [1.15, 8.35, 53.78], [1.15, 6.13, 52.37], [3.13, 9.49, 52.42], [1.15, 10.62, 50.88], [3.13, 7.22, 50.84], [1.15, 8.37, 49.34], [3.13, 11.7, 49.33], [3.13, 9.47, 47.55], [1.15, 6.1, 47.55], [3.13, 7.23, 45.78], [1.15, 10.6, 45.78], [3.13, 11.71, 44.25], [1.16, 8.35, 44.25], [3.13, 9.46, 42.72], [1.15, 6.1, 42.72], [1.15, 10.59, 40.95], [3.13, 7.23, 40.95], [1.15, 8.32, 39.22], [3.13, 11.72, 39.23], [1.14, 6.07, 37.62], [3.13, 9.47, 37.68], [1.15, 10.55, 36.19], [3.12, 7.22, 36.12], [1.14, 8.33, 34.61], [1.15, 1.62, 53.78], [1.15, 12.86, 52.37], [3.13, 2.76, 52.42], [1.15, 3.89, 50.88], [3.13, 0.49, 50.84], [1.15, 1.64, 49.34], [3.13, 4.96, 49.33], [3.13, 2.74, 47.55], [1.15, 12.84, 47.55], [3.13, 0.5, 45.78], [1.15, 3.87, 45.78], [3.13, 4.98, 44.25], [1.16, 1.62, 44.25], [3.13, 2.73, 42.72], [1.15, 12.83, 42.72], [1.15, 3.86, 40.95], [3.13, 0.5, 40.95], [1.15, 1.6, 39.23], [3.12, 5.01, 39.21], [1.16, 12.8, 37.65], [3.13, 2.74, 37.69], [1.15, 3.83, 36.19], [3.14, 0.48, 36.19], [1.18, 1.57, 34.63]], "relaxed_positions_A": [[1.96, 1.84, 6.7], [3.94, 0.79, 7.68], [0.0, 3.92, 10.11], [1.98, 2.33, 10.44], [0.0, 0.08, 12.54], [1.98, 1.68, 12.9], [1.98, 2.8, 15.45], [0.0, 4.4, 15.81], [1.98, 2.16, 17.89], [0.0, 0.56, 18.25], [0.0, 3.93, 20.8], [1.98, 2.33, 21.16], [0.0, 0.08, 23.24], [1.98, 1.68, 23.6], [1.98, 2.8, 26.15], [0.0, 4.4, 26.51], [1.92, 2.2, 28.57], [3.89, 0.53, 28.98], [0.8, 4.13, 31.67], [2.79, 2.85, 32.54], [1.96, 6.33, 6.7], [3.94, 5.27, 7.68], [0.0, 8.41, 10.11], [1.98, 6.82, 10.44], [0.0, 4.57, 12.54], [1.98, 6.17, 12.9], [1.98, 7.29, 15.45], [0.0, 8.89, 15.81], [1.98, 6.65, 17.89], [0.0, 5.05, 18.25], [0.0, 8.42, 20.8], [1.98, 6.82, 21.16], [0.0, 4.57, 23.24], [1.98, 6.17, 23.6], [1.98, 7.29, 26.15], [0.0, 8.89, 26.51], [2.11, 6.38, 28.6], [0.18, 4.61, 28.98], [3.02, 7.63, 30.77], [1.06, 6.73, 32.16], [1.96, 10.81, 6.7], [3.94, 9.76, 7.68], [0.0, 12.9, 10.11], [1.98, 11.3, 10.44], [0.0, 9.06, 12.54], [1.98, 10.66, 12.9], [1.98, 11.78, 15.45], [0.0, 13.38, 15.81], [1.98, 11.13, 17.89], [0.0, 9.54, 18.25], [0.0, 12.9, 20.8], [1.98, 11.3, 21.16], [0.0, 9.06, 23.24], [1.98, 10.66, 23.6], [1.98, 11.78, 26.15], [0.0, 13.38, 26.51], [1.89, 11.21, 28.66], [3.88, 9.63, 28.97], [3.27, 0.22, 31.69], [1.3, 12.81, 32.81], [1.15, 8.34, 53.81], [1.15, 6.12, 52.39], [3.13, 9.48, 52.45], [1.15, 10.61, 50.91], [3.13, 7.21, 50.87], [1.15, 8.36, 49.36], [3.13, 11.69, 49.36], [3.13, 9.46, 47.58], [1.15, 6.09, 47.58], [3.13, 7.22, 45.81], [1.15, 10.59, 45.81], [3.13, 11.7, 44.28], [1.15, 8.34, 44.28], [3.13, 9.45, 42.74], [1.15, 6.09, 42.74], [1.15, 10.58, 40.97], [3.13, 7.22, 40.97], [1.15, 8.3, 39.19], [3.13, 11.7, 39.21], [1.15, 6.05, 37.62], [3.13, 9.46, 37.67], [1.15, 10.55, 36.16], [3.12, 7.19, 36.1], [1.14, 8.32, 34.67], [1.15, 1.61, 53.81], [1.15, 12.85, 52.39], [3.13, 2.75, 52.45], [1.15, 3.88, 50.91], [3.13, 0.48, 50.87], [1.15, 1.63, 49.36], [3.13, 4.95, 49.36], [3.13, 2.73, 47.58], [1.15, 12.83, 47.58], [3.13, 0.49, 45.81], [1.15, 3.86, 45.81], [3.13, 4.97, 44.28], [1.15, 1.61, 44.28], [3.13, 2.72, 42.74], [1.15, 12.82, 42.74], [1.15, 3.85, 40.97], [3.13, 0.49, 40.97], [1.15, 1.6, 39.2], [3.13, 4.99, 39.18], [1.16, 12.79, 37.66], [3.13, 2.73, 37.67], [1.15, 3.82, 36.14], [3.14, 0.45, 36.16], [1.17, 1.54, 34.69]], "largest_force_eV_per_A": 0.009}, "notes_on_the_results": {"warnings": ["NaYS₂'s bare levels, and so the dipole, are those of its partly filled plane, and may be far from a real surface's. So may the line-up, where the crystals hardly bond.", "In r²SCAN's narrower gaps the two crystals' bands overlap, so charge that passes between them may make the offsets too small.", "The joined cell has rearranged, moving an atom of S in InS by 1.9 Å, and another search could end elsewhere.", "Alone, the slab of InS has rearranged, moving an atom of S by 2.0 Å, much as in the joined cell. Its bare levels are that slab's, and the work is measured against it."]}, "run_times": ["structure search with the learned potential PET-MAD and D3 (108 atoms): 154 s on 16 vCPUs (AMD EPYC).", "r²SCAN+rVV10 potentials and edges of a bulk crystal in our DFT code, 2 runs (4 to 8 atoms): 6 to 10 s each on 16 vCPUs (AMD EPYC, Intel Xeon).", "HSE06 band edges of a bulk crystal in our DFT code, 2 runs (4 to 8 atoms): 6 to 8 s each on 16 vCPUs (AMD EPYC).", "r²SCAN+rVV10 relaxation of a slab in our DFT code, 3 runs (48 to 108 atoms): 20 to 630 s each on 16 vCPUs (AMD EPYC, Intel Xeon).", "r²SCAN+rVV10 single point of a slab in our DFT code, 3 runs (48 to 108 atoms): 17 to 268 s each on 16 vCPUs (AMD EPYC, Intel Xeon)."]}